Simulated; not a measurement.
{"formula": "FrAl(NH2)4", "space_group": "P4/n", "property": "effective masses", "method": {"name": "r²SCAN+rVV10 without spin–orbit coupling or phonons, as the bare bands' conductivity masses, averaged over each edge's carriers at 300 K", "program": "The DFT code and BoltzTraP2 26.3.1"}, "notes": ["A carrier's mass is the harmonic mean over directions.", "The distance to the next band is the least at one k-point, among the states within 0.1 eV of the edge.", "Coordinates of k are in the reciprocal axes of the conventional cell.", "The remaining notes are on the crystal's structure and ground state.", "Nearly all the compounds of Fr from which the hull is built are copies of like elements' compounds, so a missing competing phase is likelier than usual.", "The gap in r²SCAN+rVV10 is typically 20 to 30% too narrow, by our tests."], "caution": "Some of these results are doubtful; see the notes after them.", "structure": {"origin_choice": 2, "cell": {"a": 7.482, "c": 5.271}, "sites": [["Fr", "2c", 0.25, 0.25, 0.2532], ["Al", "2a", 0.25, 0.75, 0], ["N", "8g", 0.0758, 0.6768, 0.2257], ["H", "8g", 0.0321, 0.4039, 0.795], ["H", "8g", 0.0728, 0.7328, 0.4007]], "relaxed_in": "r²SCAN+rVV10", "starting_structure": "a guess, made by putting other elements into another crystal's structure, with its cell estimated from like compounds, by learned potentials and a fit to DFT's volumes"}, "values": {"electron_mass_mₑ": 0.37, "electron_masses_by_direction_mₑ": {"in the ab plane": 0.36, "along c": 0.4}, "electron_density_of_states_mass_mₑ": 0.37, "effective_density_of_conduction_states_at_300_K_per_cm3": 5.6e+18, "conduction_bottom_at": "Γ", "distance_to_the_next_conduction_band_eV": 1.35, "hole_mass_mₑ": 7.1, "hole_masses_by_direction_mₑ": {"in the ab plane": 12, "along c": 4.0}, "hole_density_of_states_mass_mₑ": 12, "effective_density_of_valence_states_at_300_K_per_cm3": 1e+21, "valence_top_at": "near k = (0.44, 0.39, 0.1)", "distance_to_the_next_valence_band_eV": 0.0}, "ground_state": {"method": "r²SCAN+rVV10", "program": "dft", "energy_above_hull_meV_per_atom": 0, "magnetic_order": "none"}, "notes_on_the_results": {"on_the_method": {"known_error": "We have no test on bands as narrow as its holes', whose masses depend strongly on the functional, and whose real carriers often hop as small polarons, while in our tests the electrons' masses of 12 semiconductors were 8% off HSE06's."}}, "run_times": {"this_property": ["r²SCAN+rVV10 single point with band energies, 6 runs (28 atoms, 45 k-points): from 9 s (bands at 33 k-points) to 43 s (bands at 320 k-points) on 16 vCPUs (Intel Xeon), summing to 2.8 min.", "r²SCAN+rVV10 single point with band energies (28 atoms, 45 k-points, bands at 1 k-point): 18 s on 4 vCPUs (Intel Xeon).", "BoltzTraP2, band interpolation and Boltzmann transport (28 atoms, 7 bands, 348 irreducible k-points): 10 s on 4 vCPUs (AMD EPYC).", "Together these used 46 vCPU-minutes."]}}